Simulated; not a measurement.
{"formula": "RbTlS5", "space_group": "Cm", "property": "effective masses", "method": {"name": "r²SCAN+rVV10 without spin–orbit coupling or phonons, as the bare bands' conductivity masses, averaged over each edge's carriers at 300 K", "program": "The DFT code and BoltzTraP2 26.3.1", "known_error": "In our tests against HSE06 with spin–orbit coupling, r²SCAN's mean masses were 8% off for the electrons of 12 semiconductors and 13% off for the holes of nine, which were mostly too light."}, "notes": ["A carrier's mass is the harmonic mean over directions.", "The distance to the next band is the least at one k-point, among the states within 0.1 eV of the edge.", "Spin–orbit coupling on its heavy atoms can change the masses markedly.", "Coordinates of k are in the reciprocal axes of the conventional cell.", "The remaining notes are on the crystal's structure and ground state.", "The gap in r²SCAN+rVV10 is typically 20 to 30% too narrow, by our tests."], "caution": "The crystal's structure or ground state is in some doubt; see the notes after the results.", "structure": {"cell": {"a": 10.278, "b": 9.018, "c": 4.331, "beta": 109.13}, "sites": [["Rb", "2a", 0, 0, 0], ["Tl", "2a", 0.3787, 0, 0.8416], ["S", "2a", 0.6961, 0, 0.2133], ["S", "4b", -0.0029, 0.2798, 0.4858], ["S", "4b", 0.196, 0.3133, 0.4939]], "relaxed_in": "r²SCAN+rVV10", "starting_structure": "a guess, made by putting other elements into another crystal's structure, and relaxing or resizing it with learned potentials"}, "values": {"electron_mass_mₑ": 1.1, "electron_masses_by_direction_mₑ": {"at 8° from the normal to the bc plane": 0.5, "at 8° from c": 2.2, "along b": 5.0}, "electron_density_of_states_mass_mₑ": 1.9, "effective_density_of_conduction_states_at_300_K_per_cm3": 6.5e+19, "conduction_bottom_at": "zone-boundary point k = (1, 0, 0)", "distance_to_the_next_conduction_band_eV": 0.78, "hole_mass_mₑ": 1.6, "hole_masses_by_direction_mₑ": {"at 12° from the normal to the bc plane": 1.2, "along b": 1.3, "at 12° from c": 3.6}, "hole_density_of_states_mass_mₑ": 2.6, "effective_density_of_valence_states_at_300_K_per_cm3": 1e+20, "valence_top_at": "near k = (0, 0.44, 0.5)", "distance_to_the_next_valence_band_eV": 0.38}, "ground_state": {"method": "r²SCAN+rVV10", "program": "dft", "energy_above_hull_meV_per_atom": 19, "magnetic_order": "none"}, "notes_on_the_results": {"notes": ["The remaining notes are on the crystal's structure and ground state.", "The crystal's relaxation moved far from the starting structure."]}, "run_times": {"this_property": ["r²SCAN+rVV10 single point with band energies, 2 runs (7 atoms, 48 k-points): 4 s (bands at 1 k-point) and 8 s (bands at 89 k-points) on 4 vCPUs (AMD EPYC).", "r²SCAN+rVV10 single point with band energies, 4 runs (7 atoms, 48 k-points): from 5 s (bands at 262 k-points) to 25 s (bands at 320 k-points) on 16 vCPUs, summing to 53 s.", "BoltzTraP2, band interpolation and Boltzmann transport (7 atoms, 4 bands, 607 irreducible k-points): 8 s on 4 vCPUs (AMD EPYC).", "Together these used 15 vCPU-minutes."]}}